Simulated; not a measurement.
{"reaction": "IrCl3 + CH3CH2I → Ir(C2H5)Cl3I", "what": "Oxidative addition in the gas: the metal inserts into the C–I bond of CH3CH2I.", "about": "One reaction of two uncharged molecules in the gas. The first is a precursor for atomic layer or chemical vapour deposition, a fragment of one or the product of its earlier exchanges, and the other a co-reactant, etchant, by-product or radical that it may meet. Such reactions run where doses overlap, and are only analogues of those on a surface. The reaction was listed by rule, so the same pair may react faster in another way, and its molecules may never have been made. Each is taken as a monomer, though some, such as BH3 and many of Al's, dimerise. Formulas show which atoms are joined, and no multiple bonds.", "method": {"program": "PySCF 2.15.1, in Gaussian basis sets with density fitting. Elements beyond Kr have scalar-relativistic core potentials, and lighter ones no relativity.", "search": "The learned potential OrbMol-v2 searched each molecule's shapes, conformers and spins. It sought the path from random guesses with the bonds half made, and by drawing the free molecules together, and followed each saddle down on both sides. Isomers of one complex are taken to interconvert freely.", "structures": "The lowest few forms of each molecule and the lowest path's saddles were relaxed in ωB97X-D3(BJ), in def2-TZVP with def2-SVP on C and H. So were that path's intermediates, and the reactants' complex and the deepest one where the potential binds them by over 34 kJ/mol, in one whole spin. That functional also gave the harmonic vibrations (by finite differences), the dipoles, the Mayer bond orders and the Hirshfeld charges, whose free atoms are spherical, spin-restricted Hartree–Fock ones.", "energies": "Single points on those structures in def2-TZVPD, with no counterpoise correction. ωB97M-V is the main method, and each molecule has the spin that is lowest in it. Open shells are unrestricted, and so is a singlet saddle, pair's complex or molecule with a partly filled d shell, where ωB97X-D3(BJ) finds that lower. Those states were tested for stability only in that functional, from which the others start. The d⁰ molecules of Cr, Ru and Os were tested too, unless a doubt says otherwise, but are taken as open shells only where all four functionals prefer that by 8 kJ/mol or more, since exact exchange favours it. Other singlet molecules are restricted and untested. r²SCAN has no exact exchange, and usually puts barriers too low. Spin–orbit coupling is left out, but for the levels of free O, OH and halogen atoms, which are from separate first-order PBE0 runs in our DFT code.", "CCSD(T)": "On restricted Hartree–Fock orbitals with a frozen core, in def2-TZVPP, plus MP2's change on going to def2-QZVPP. It isn't extrapolated to a complete basis. Transition metals' outer s and p shells, and the d shells of Ga to Br and In to I, are correlated in these valence bases with no counterpoise correction, which overbinds their saddles and complexes (by up to 26 kJ/mol, or 39%, in a few tests in MP2).", "thermal_terms": "Ideal gases at 1 bar, of rigid rotors with unscaled harmonic vibrations, each in one conformer. The entropy of modes under about 100 cm⁻¹ is damped by Grimme's formula. All the methods share these terms.", "rates": "Transition-state theory from the free reactants over each saddle, with Eckart's tunnelling. That is in series with their meeting, as hard spheres 5 Å across, and with the products' parting, by detailed balance with such a meeting (or for a single product, with its falling apart at kT/h). They're forward rates, in the limit of high pressure, with any complex in a steady state. An error of 10 kJ/mol changes one eightfold at 300 °C. The shared entropies' error can be tenfold too, and isn't in the spread."}, "known_errors": ["Against measurements on small molecules, ωB97M-V missed three of our five marks. Its reaction enthalpies are off by 7 kJ/mol on average (8%) in 27 cases with no transition metal, which passed, and by 20 (24%) in 14 with one, which missed. Its 16 rates of abstraction are off threefold on average, which passed. Its 12 other rates are off twentyfold, and their changes between like cases by 106%, which missed. The worst are its only two of transition metals: Ti(NMe2)4 with NH3 is ten million times too slow, for no known reason, and Fe(CO)4 with H2, which changes spin, 20,000 times too fast. Its 20 activation energies are off by 7 kJ/mol (42%), which missed. In that order CCSD(T), which lacks that Ti case, is off by 6%, 16%, elevenfold, eightfold and 21%. Four more cases have no calculated rate. Nearly all the rates are of silanes and germanes, and none is of Mo, W, Ru, Rh or Ir, nor of an exchange between centres, a silylation, an addition to an oxo or a transfer of O.", "In 47 random cases with a rate, most of them small, a separate search from other random starts gave one over ten times higher in 1 (2%), by 300,000 times, and over ten times lower in 2.", "DFT refines only the potential's lowest saddle for a stage, unless that fails. "], "molecules": {"IrCl3": {"spin": "triplet", "other_spins_over_it_kJ_mol": {"singlet": {"ωB97M-V": 14.1, "PW6B95-D3(BJ)": 18.3, "PBE0-D3(BJ)": 24.4, "r²SCAN-D4": 32.8}}, "charges_e": ["Ir +0.28"], "dipole_D": 1.08, "symmetry_number": 2}, "CH3CH2I": {"spin": "singlet", "reacting_bonds": ["C–I 2.13 Å, order 1.03"], "charges_e": ["C -0.08"], "dipole_D": 1.91, "symmetry_number": 1}, "Ir(C2H5)Cl3I": {"spin": "singlet", "other_spins_over_it_kJ_mol": {"triplet": {"ωB97M-V": 12.1, "PW6B95-D3(BJ)": 12.0, "PBE0-D3(BJ)": 11.5, "r²SCAN-D4": 10.0}}, "reacting_bonds": ["Ir–C 2.03 Å, order 0.87", "Ir–I 2.56 Å, order 0.96"], "charges_e": ["Ir +0.28"], "dipole_D": 4.43, "symmetry_number": 1}}, "the_parted_bond_in_the_product": "C–I 4.17 Å, order 0.03", "reaction_enthalpy_at_298_K_kJ_mol": {"ωB97M-V": -79.8, "PW6B95-D3(BJ)": -90.1, "PBE0-D3(BJ)": -91.5, "r²SCAN-D4": -98.5, "CCSD(T)": -108.7, "range": "28.9 kJ/mol, 31% of their mean size", "signs": "agree"}, "of_which_zero_point_kJ_mol": 2.4, "reaction_entropy_at_298_K_J_mol_K": -196.2, "ωB97M-V_reaction_free_energy_at_1_bar_kJ_mol": {"100 °C": -6.3, "200 °C": 13.5, "300 °C": 33.0, "400 °C": 52.3}, "paths": [{"whole_spin": "singlet", "tries": 192, "path": "The lowest that one search found. A lower one may exist.", "another_search": "Those tries were in two searches, and the other's path is 1.8 powers of ten slower at 300 °C in ωB97M-V.", "stages": [{"saddle_between": "the reactants' complex and the product, by descents in DFT", "imaginary_mode_cm-1": "72i", "enthalpy_over_the_free_reactants_at_298_K_kJ_mol": {"ωB97M-V": -12.6, "PW6B95-D3(BJ)": -26.6, "PBE0-D3(BJ)": -30.2, "r²SCAN-D4": -39.5, "CCSD(T)": -40.4, "range": "27.8 kJ/mol, 93% of their mean size", "signs": "agree"}, "of_which_zero_point_kJ_mol": -1.5, "entropy_at_298_K_J_mol_K": -198.7, "parting": ["C–I 2.73 Å, order 0.29"], "forming": ["Ir–C 1.98 Å, order 0.85", "Ir–I 2.65 Å, order 0.73"], "other_bonds_between_the_two": ["Ir–H 1.87 Å, order 0.23", "Cl–I 4.92 Å, order 0.14"], "charge_on_the_first_reactants_atoms_e": -0.18, "structure_Å": "Ir 0.00 0.00 0.00; Cl -0.20 -0.91 2.03; Cl 2.19 0.30 -0.30; Cl -0.46 2.06 0.87; C -1.92 -0.24 -2.29; H -2.09 0.39 -3.18; H -2.57 0.12 -1.47; H -2.20 -1.27 -2.54; C -0.47 -0.19 -1.92; H 0.23 -0.56 -2.68; H -0.10 0.89 -1.64; I 0.30 -2.53 -0.73"}]}, {"whole_spin": "triplet", "tries": 192, "path": "The lowest found. A lower one may exist.", "stages": [{"saddle_between": "the reactants' complex and the product, by descents in DFT", "imaginary_mode_cm-1": "301i", "enthalpy_over_the_free_reactants_at_298_K_kJ_mol": {"ωB97M-V": 18.1, "PBE0-D3(BJ)": -1.0, "r²SCAN-D4": -13.9, "CCSD(T)": 4.1, "range": "32.0 kJ/mol, 345% of their mean size", "signs": "differ"}, "of_which_zero_point_kJ_mol": -3.4, "entropy_at_298_K_J_mol_K": -184.2, "parting": ["C–I 2.57 Å, order 0.46"], "forming": ["Ir–C 2.11 Å, order 0.63", "Ir–I 2.65 Å, order 0.65"], "other_bonds_between_the_two": ["Ir–H 1.90 Å, order 0.23"], "charge_on_the_first_reactants_atoms_e": -0.24, "spin_on_them": 1.8, "structure_Å": "Ir 0.00 0.00 0.00; Cl 2.08 0.11 -0.90; Cl -1.98 -0.28 1.06; Cl 0.44 1.82 1.26; C -2.18 -0.76 -2.29; H -2.51 -0.01 -3.03; H -2.85 -0.72 -1.43; H -2.25 -1.75 -2.77; C -0.76 -0.45 -1.92; H 0.00 -0.64 -2.68; H -0.67 0.69 -1.64; I -0.04 -2.57 -0.66"}], "lowest_complexes_found": [{"what": "the reactants' complex", "enthalpy_over_the_free_reactants_at_298_K_kJ_mol": {"ωB97M-V": -113.9, "PW6B95-D3(BJ)": -109.6, "PBE0-D3(BJ)": -112.7, "r²SCAN-D4": -106.0, "range": "7.9 kJ/mol, 7% of their mean size", "signs": "agree"}, "entropy_at_298_K_J_mol_K": -165.7, "parting": ["C–I 2.13 Å, order 0.99"], "forming": ["Ir–C 3.78 Å, order 0.00", "Ir–I 2.59 Å, order 0.65"], "charge_on_the_first_reactants_atoms_e": -0.37, "spin_on_them": 1.93}]}], "rates": {"whole_spin": "singlet", "°C": [100, 200, 300, 400], "log10_rate_constant_cm3_per_molecule_and_s": {"ωB97M-V": [-15.1, -15.3, -15.3, -15.4], "PW6B95-D3(BJ)": [-13.1, -13.7, -14.1, -14.3], "PBE0-D3(BJ)": [-12.6, -13.3, -13.7, -14.0], "r²SCAN-D4": [-11.3, -12.3, -12.9, -13.3], "CCSD(T)": [-11.2, -12.2, -12.8, -13.2], "range": [3.9, 3.1, 2.5, 2.2]}, "ωB97M-V_log10_chance_per_collision": [-5.4, -5.6, -5.8, -5.9], "ωB97M-V_limited_at_300_°C_by": "a saddle", "ωB97M-V_tunnelling_factor_at_the_highest_saddle": [1.0, 1.0, 1.0, 1.0]}, "doubts": ["A single product has to lose its energy in collisions, so at a reactor's low pressure the rate can be far lower, or the product may fall apart in another way.", "An open 5d shell has strong spin–orbit coupling, which is left out, and can move these energies by tens of kJ/mol.", "Only side-on paths were sought, and none by attack on the carbon's back or by radicals.", "Some of these results are doubtful; see the notes after them."], "notes_on_the_results": {"doubts": ["On the potential the singlet saddle's descent towards the products stops in a strained form, about 22 kJ/mol over them. The way between the two wasn't sought, so the barrier may be higher.", "The triplet saddle didn't converge in PW6B95-D3(BJ).", "The rate is the singlet path's, which the reactants in their lowest spins can reach only by a change of spin. That crossing wasn't calculated, and can make it far slower.", "The triplet path, which the reactants enter with no crossing, gives a log10 rate constant of -17.4 at 300 °C in ωB97M-V, which is what would remain if they never crossed on the way in.", "Its highest saddle lies below the free reactants in electronic energy, where transition-state theory overstates the rate. No barrier was sought on the way into the complex before it.", "The product's values are for its lowest isomer, whose new ligands are 130° apart. The path may end in a higher isomer that has them side by side, and no way between the two was sought."]}, "run_times": ["search over shapes, conformers and spins, with the learned potential OrbMol-v2, 3 runs (4 to 12 atoms): 19 to 83 s each on 4 vCPUs (AMD EPYC, Intel Xeon).", "ωB97X-D3(BJ) relaxations and vibrations, and single points in four functionals, in PySCF, 2 runs (4 to 12 atoms): 2,136 to 4,762 s each on 16 vCPUs (AMD EPYC).", "ωB97X-D3(BJ) relaxations and vibrations, and single points in four functionals, in PySCF (8 atoms): 100 s on 4 vCPUs (AMD EPYC).", "search for a reaction's path, with the learned potential OrbMol-v2, 4 runs (12 atoms): 237 to 487 s each on 16 vCPUs (AMD EPYC).", "ωB97X-D3(BJ) saddle search and vibrations, and single points in four functionals, in PySCF, 5 runs (12 atoms): 2,222 to 8,277 s each on 8 vCPUs (AMD EPYC, Intel Xeon).", "CCSD(T) in a triple-zeta basis, and MP2 in that and a quadruple-zeta one, in PySCF, 4 runs (12 atoms): 3,684 to 18,552 s each on 32 vCPUs (AMD EPYC, Intel Xeon).", "ωB97X-D3(BJ) relaxation of a complex, its vibrations, and single points in four functionals, in PySCF (12 atoms): 2,768 s on 8 vCPUs (AMD EPYC).", "CCSD(T) in a triple-zeta basis, and MP2 in that and a quadruple-zeta one, in PySCF, 2 runs (4 to 8 atoms): 102 to 628 s each on 8 vCPUs (AMD EPYC)."]}